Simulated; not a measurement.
{"material": "amorphous Si₄₁Al₃₁Sc₂₈ oxide", "family": "silicate, aluminate and oxynitride glasses", "design": {"Al": 31, "Mg": 0, "Sr": 0, "La": 0, "Y": 0, "Sc": 28, "Ta": 0, "Ti": 0, "nitrogen": 0}, "nominal_atomic_percent": {"Si": 15.16, "Al": 11.46, "Sc": 10.35, "O": 63.03}, "method": "One small cell of this glass, which a learned potential quenched from the melt. r²SCAN in the DFT code relaxed the atoms without spin, in a cell whose volume the potential had set, and HSE06 was run on the result. A gap lies between a cell's highest filled and lowest empty levels at Γ, so tail and defect states count. The formation energy is from the elements' crystals and O₂ and N₂ molecules, with no correction. The quench is many orders of magnitude faster than any real melt's, and the glass has no hydrogen or pores, so a deposited film may be denser or lighter. This composition may crystallise or unmix when it is really melted.", "check_against_measurements": "None of these values has been checked against measurements.", "atoms_in_the_cell": {"Al": 9, "O": 51, "Sc": 9, "Si": 12}, "shows_crystalline_order": false, "formation_energy_ev_per_atom": -3.203, "r2scan_gap_ev": 4.208, "hse06_gap_ev": 5.593, "relaxation": {"converged": true, "steps": 8, "energy_change_ev": -0.139, "largest_force_left_ev_per_angstrom": 0.037}, "structure_from_the_learned_potential": {"cubic_cell_side_angstrom": 10.181, "positions_angstrom": {"Al": [[3.42, 2.999, 8.613], [8.225, 9.893, 9.232], [4.762, 0.63, 6.655], [6.328, 1.437, 4.081], [1.504, 4.112, 5.578], [9.979, 6.811, 1.766], [3.268, 8.883, 4.467], [3.862, 8.107, 8.179], [6.345, 9.676, 1.463]], "O": [[0.338, 4.368, 6.814], [7.754, 1.014, 8.233], [5.039, 9.274, 7.481], [3.893, 1.854, 7.421], [0.694, 5.038, 4.28], [2.318, 0.073, 10.097], [4.012, 2.325, 10.141], [6.376, 7.926, 2.0], [6.797, 5.363, 9.823], [7.426, 3.365, 7.14], [9.042, 6.371, 0.266], [2.177, 7.936, 5.382], [0.261, 0.031, 1.552], [10.122, 8.057, 3.172], [8.782, 5.995, 2.846], [2.645, 3.782, 3.232], [0.992, 5.95, 8.804], [3.909, 0.205, 5.162], [1.693, 3.359, 8.889], [4.574, 6.842, 7.112], [3.702, 5.139, 0.899], [1.126, 5.572, 1.752], [8.069, 4.825, 4.995], [7.676, 2.267, 3.343], [9.047, 1.655, 6.041], [5.801, 4.848, 2.317], [0.843, 10.072, 6.297], [9.948, 9.366, 9.264], [4.853, 10.121, 0.763], [4.931, 2.372, 3.688], [4.036, 7.408, 9.788], [1.355, 2.287, 5.222], [9.261, 4.247, 9.037], [2.146, 9.678, 3.357], [7.771, 0.151, 0.72], [3.054, 4.779, 5.949], [9.976, 0.488, 3.962], [4.186, 4.54, 8.292], [10.059, 7.616, 6.551], [7.123, 7.843, 4.851], [0.256, 3.07, 2.468], [4.622, 7.975, 3.936], [5.689, 4.906, 6.037], [7.79, 6.124, 7.174], [6.429, 1.193, 5.912], [2.152, 8.431, 7.936], [6.375, 9.971, 3.31], [8.254, 3.706, 1.144], [7.665, 8.417, 8.416], [1.109, 7.911, 0.765], [3.105, 1.507, 2.039]], "Sc": [[3.049, 1.719, 3.977], [6.5, 7.779, 6.893], [8.999, 1.866, 1.924], [7.558, 4.384, 3.022], [5.423, 6.21, 0.783], [2.349, 6.313, 0.093], [9.288, 7.134, 8.423], [4.249, 3.535, 1.948], [9.334, 6.463, 4.721]], "Si": [[7.687, 1.813, 6.877], [0.575, 9.546, 3.049], [3.57, 0.888, 0.636], [8.286, 4.878, 0.006], [0.935, 9.444, 0.214], [0.228, 1.098, 5.443], [6.152, 8.297, 3.623], [1.161, 4.343, 2.837], [0.582, 4.407, 8.392], [1.274, 8.499, 6.574], [7.263, 4.773, 6.4], [4.298, 5.22, 6.848]]}}, "structure_relaxed_by_dft": {"cubic_cell_side_angstrom": 10.181, "positions_angstrom": {"Al": [[3.428, 2.999, 8.628], [8.243, 9.869, 9.213], [4.759, 0.64, 6.659], [6.327, 1.416, 4.063], [1.475, 4.127, 5.595], [9.985, 6.837, 1.744], [3.297, 8.879, 4.498], [3.874, 8.107, 8.183], [6.349, 9.659, 1.47]], "O": [[0.297, 4.353, 6.828], [7.707, 0.979, 8.213], [5.061, 9.272, 7.475], [3.927, 1.881, 7.422], [0.659, 5.053, 4.297], [2.349, 0.083, 10.105], [4.03, 2.336, 10.165], [6.362, 7.905, 2.005], [6.802, 5.35, 9.813], [7.428, 3.349, 7.127], [9.034, 6.379, 0.269], [2.211, 7.942, 5.424], [0.297, 0.069, 1.564], [10.121, 8.084, 3.139], [8.763, 6.019, 2.835], [2.637, 3.822, 3.255], [1.005, 5.917, 8.805], [3.932, 0.225, 5.151], [1.684, 3.311, 8.88], [4.598, 6.839, 7.115], [3.682, 5.157, 0.907], [1.106, 5.575, 1.753], [8.011, 4.83, 4.962], [7.675, 2.247, 3.303], [9.065, 1.651, 6.043], [5.814, 4.824, 2.269], [0.87, 10.065, 6.31], [9.98, 9.529, 9.262], [4.835, 10.141, 0.852], [4.938, 2.357, 3.644], [4.052, 7.41, 9.786], [1.377, 2.293, 5.243], [9.241, 4.292, 9.02], [2.182, 9.663, 3.369], [7.762, 0.11, 0.697], [3.01, 4.797, 5.988], [10.02, 0.493, 3.969], [4.139, 4.573, 8.328], [10.08, 7.593, 6.589], [7.188, 7.823, 4.833], [0.242, 3.094, 2.504], [4.681, 7.975, 4.025], [5.638, 4.837, 6.04], [7.725, 6.102, 7.133], [6.436, 1.188, 5.89], [2.166, 8.415, 7.962], [6.4, 9.954, 3.308], [8.263, 3.71, 1.148], [7.725, 8.365, 8.396], [1.092, 7.942, 0.732], [3.02, 1.562, 2.035]], "Sc": [[3.06, 1.714, 3.964], [6.486, 7.804, 6.87], [9.047, 1.882, 1.929], [7.539, 4.358, 2.998], [5.415, 6.186, 0.757], [2.36, 6.343, 0.074], [9.235, 6.948, 8.347], [4.206, 3.561, 1.948], [9.248, 6.481, 4.676]], "Si": [[7.689, 1.79, 6.866], [0.611, 9.558, 3.046], [3.561, 0.917, 0.668], [8.286, 4.883, 0.022], [0.948, 9.486, 0.204], [0.26, 1.102, 5.455], [6.188, 8.289, 3.624], [1.153, 4.377, 2.863], [0.591, 4.377, 8.402], [1.282, 8.49, 6.604], [7.212, 4.742, 6.364], [4.275, 5.217, 6.868]]}}, "run_times": ["a learned potential's quench at 7 K/ps in LAMMPS, 4 melts to a run, 4 runs (403 atoms): 3,673 to 4,189 s each on 4 vCPUs (AMD EPYC).", "a learned potential's quench of 6 small cells in LAMMPS (81 atoms): 199 s on 4 vCPUs (AMD EPYC).", "r²SCAN relaxation, 6 runs (79 to 81 atoms): 26 to 63 s each on 16 vCPUs (AMD EPYC, Intel Xeon).", "r²SCAN single point, 6 runs (79 to 81 atoms): 8 to 11 s each on 16 vCPUs (Intel Xeon).", "HSE06 single point, 6 runs (79 to 81 atoms): 17 to 29 s each on 16 vCPUs (Intel Xeon)."]}